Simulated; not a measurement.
{"title": "Electromigration through the bulk of Mo: activation energies and diffusion coefficients", "crystal": {"formula": "Mo", "structure": "bcc", "space group": "Im-3m (229)", "r²SCAN conventional cell's edges in Å, and its angles": [3.151, 3.151, 3.151, 90.0, 90.0, 90.0]}, "method": "Plane-wave PAW DFT in our DFT code, in a periodic cell of 108 sites, at the perfect crystal's lattice at 0 K, with no spin–orbit coupling or zero-point energy. The learned potential PET-MAD proposed the starting structures, and gives none of the values. Structures and vibrations are r²SCAN's, without spin, with 0.25 eV of Gaussian smearing and k-points about 0.24 Å⁻¹ apart. Energies are single points on an interpolated mesh that is three times as fine, extrapolated from 0.15 eV of smearing to none, each with a search for lower electronic and magnetic states at 0.33 Å⁻¹. PBEsol and RPBE take those structures, scaled to their own volumes of the crystal. The smooth cutoff's middle is 450 eV in r²SCAN and 360 eV in the others. Each energy is corrected to zero pressure, by r²SCAN's stress and bulk modulus. Saddles are from climbing-image elastic bands, and each carrier counts only the lowest routes that were found.", "lab_check": "This method missed its lab check. The main method differed from the measured values of 12 energies of vacancies' formation and migration by 12% on average; 5 elements' activation energies of self-diffusion by 3% on average; 5 elements' diffusion coefficients at high temperatures by a factor of 6.9 on average (all too low); 7 tracers' activation energies in compounds by 27% on average (5 too high); and 4 tracers' diffusion coefficients in compounds by a factor of 110 on average (all too low). Those are in Al, Co, Cu, Mo, MoSi2, Ni2Si, Ni3Al, NiAl, TiAl and W, and we found no firm value for Ru, Rh or Ir. Only the compounds' tracers were outside our limits. Compounds were taken as exactly stoichiometric, though a slight excess of one element can move their energies by more than these misses.", "our_tests": "In r²SCAN, in five or six crystals of high symmetry, cells of over twice the size moved 24 single defects' formation energies by 2% on average (0.13 eV at most), and 10 vacancies' barriers by 2% (0.08 eV). One of those cells' 9 searches for an interstitial missed its lowest form, by 0.2 eV. Denser k-points moved such energies by under 1% on average, and prefactors by up to threefold. A second search, on another potential, repeated 20 of 20 defects' barriers, and VASP's single points differed on 13 by under 1% on average (0.04 eV at most). A search can still miss a lower form or route. ", "about": "A current moves atoms by biasing their diffusion, and this gives that diffusion through the bulk, from the listed carriers alone. Their walks' count of parallel paths can be threefold off. A narrow line's surfaces and boundaries are usually faster. An activation energy is the slope of an Arrhenius plot at 300 °C, and includes the carrier's formation. An element's D is its drift speed under a unit force on its atoms, times kT. A tracer's is less by its correlation factor. Defects are dilute and in equilibrium, which a real film may be far from at 400 °C or less. All methods take their entropies from r²SCAN's classical harmonic vibrations, with any under 1.0 THz raised to that, and with an even thermal expansion to first order. Electrons' and spins' entropies are left out. The temperatures stand for a working chip, an accelerated test and the hottest step in making its wiring, at zero pressure. The current's force isn't calculated here.", "by composition": {"pure": {"in any direction": {"each carrier's activation energy at its limiting saddle, eV": {"Mo vacancy": {"r²SCAN": 4.45, "PBEsol": 4.27, "RPBE": 3.98}, "divacancy": {"r²SCAN": 7.36, "PBEsol": 7.19, "RPBE": 6.64}}, "Mo": {"set mainly, in r²SCAN at 300 °C, by the": "Mo vacancy", "activation energy, eV": {"r²SCAN": 4.45, "PBEsol": 4.27, "RPBE": 3.98, "spread": "0.48 eV, or 11% of their mean size"}, "r²SCAN prefactor, cm²/s": 0.04, "r²SCAN activation volume, in atoms' volumes": 0.63, "log10 of D, in cm²/s": {"100 °C": {"r²SCAN": -61.6, "PBEsol": -59.1, "RPBE": -55.1, "spread": 6.5}, "300 °C": {"r²SCAN": -40.6, "PBEsol": -38.9, "RPBE": -36.4, "spread": 4.2}, "400 °C": {"r²SCAN": -34.8, "PBEsol": -33.4, "RPBE": -31.2, "spread": 3.6}}}}}}, "for reference, copper, calculated alike": {"set mainly, in r²SCAN at 300 °C, by the": "Cu vacancy", "activation energy, eV": {"r²SCAN": 1.96, "PBEsol": 2.07, "RPBE": 1.68, "spread": "0.39 eV, or 20% of their mean size"}, "r²SCAN prefactor, cm²/s": 0.05, "r²SCAN activation volume, in atoms' volumes": 0.83, "log10 of D, in cm²/s": {"100 °C": {"r²SCAN": -27.8, "PBEsol": -29.3, "RPBE": -24.1, "spread": 5.2}, "300 °C": {"r²SCAN": -18.6, "PBEsol": -19.5, "RPBE": -16.1, "spread": 3.4}, "400 °C": {"r²SCAN": -16.0, "PBEsol": -16.8, "RPBE": -13.9, "spread": 2.9}}}}